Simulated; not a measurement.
{"series": "Local modes of v_Ti–H_i(-3) across hosts", "what_changes": "the host", "about": "These values are gathered from the members' own records, and the series may have further members that aren't given here. A pair of members is compared in the methods that have both. The methods disagree on it if two put it in opposite orders, each by more than any stated margin, and it's otherwise too close to tell if one is within that margin. Signs are counted likewise. A percentage is null where the mean size is within the margin. Agreement between methods doesn't show that they're right.", "quantities": [{"quantity": "the harmonic wavenumber of the highest local vibrational mode of the defect's light atoms and their neighbours, in cm⁻¹", "methods_and_checks": ["Plane-wave PAW DFT in VASP, by finite displacements, in cells of 64 to 224 sites. Each method relaxes the defect itself, on one fixed lattice. A mode counts as local only outside the host's phonon bands, so a defect with none may still vibrate faster than one whose mode lies in a gap between them. Another method's value is for the mode that is highest in r²SCAN, though it may not be that method's own highest. It's r²SCAN's value times their ratio, which may be from a smaller cell or fewer k-points. A small v is a vacancy. For modes of H, r²SCAN passed a check against 43 measured lines, mostly stretches, in Si, Ge, III–V and II–VI compounds and oxides. Taking the anharmonic fundamental where one is given, it was 3.3% off on average and 12% at worst, and its changes between defects in one host were 15% off, with the right sign in all 61 that were over 3%. Ten of those stretches have only a harmonic value, which was 5% too high on average. With the same anharmonic shifts, HSE06 was about 4% off (mostly too high), PBEsol 6% (mostly too low) and RPBE 3%."], "members": [{"member": "anatase TiO₂", "note": "In r²SCAN it lies 269% above the host's phonon bands. The light atom with the largest share is H (94%), which is nearest to O at 0.99 Å.", "r²SCAN": 3265.0, "HSE06": 3405.0, "PBEsol": 2835.0, "RPBE": 3062.0}, {"member": "rutile TiO₂", "note": "In r²SCAN it lies 332% above the host's phonon bands. The light atom with the largest share is H (94%), which is nearest to O at 0.97 Å.", "r²SCAN": 3605.0, "PBEsol": 3456.0, "RPBE": 3539.0}, {"member": "tetragonal SrTiO₃", "note": "In r²SCAN it lies 332% above the host's phonon bands. The light atom with the largest share is H (94%), which is nearest to O at 0.97 Å.", "r²SCAN": 3612.0, "HSE06": 3686.0, "PBEsol": 3441.0, "RPBE": 3537.0}], "agreement": {"margin": 10.0, "all methods": {"on_each_member's_sign": {"agree": 3, "disagree": 0}, "on_each_pair's_order": {"agree": 2, "disagree": 0, "too_close_to_tell": 1}}, "PBEsol against r²SCAN": {"on_each_member's_sign": {"agree": 3, "disagree": 0}, "on_each_pair's_order": {"agree": 2, "disagree": 0, "too_close_to_tell": 1}, "mean_difference": -250.0, "mean_absolute_difference_as_percent_of_the_mean_size": 7.2, "mean_absolute_difference_in_changes_between_members_as_percent_of_their_mean_size": 81.0}, "RPBE against r²SCAN": {"on_each_member's_sign": {"agree": 3, "disagree": 0}, "on_each_pair's_order": {"agree": 2, "disagree": 0, "too_close_to_tell": 1}, "mean_difference": -115.0, "mean_absolute_difference_as_percent_of_the_mean_size": 3.3, "mean_absolute_difference_in_changes_between_members_as_percent_of_their_mean_size": 39.5}, "HSE06 against r²SCAN": {"on_each_member's_sign": {"agree": 2, "disagree": 0}, "on_each_pair's_order": {"agree": 1, "disagree": 0}, "mean_difference": 107.0, "mean_absolute_difference_as_percent_of_the_mean_size": 3.1, "mean_absolute_difference_in_changes_between_members_as_percent_of_their_mean_size": 19.0}}}]}